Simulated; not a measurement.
{"formula": "Y3SbO3", "space_group": "C2/m", "property": "phonon spectrum", "method": {"name": "harmonic phonons by finite displacements in r²SCAN", "program": "The DFT code for the forces and phonopy 4.13 for the interpolation, with our own scripts for the force constants and sums", "known_error": "In our tests of r²SCAN on insulators without moments, the highest optical frequency at Γ, without any longitudinal shift, was typically 1.3% from the measured one (91 crystals) and the entropy at 298 K 1.2% (62), with nine in ten within about 6 and 4%, but one soft polar mode was 30% too low."}, "notes": ["The force constants are from frozen waves at 6 distinct wavevectors, on a superlattice that is at least 7 Å across.", "The LO–TO splitting is from Born charges and ε∞ found by perturbation theory with r²SCAN.", "The optical frequencies at Γ are without the shift of the longitudinal modes.", "On a superlattice under 10 Å across the displacements may be off by 5% or more, since it has few of the long waves on which they rest.", "The sums over the modes are given whether or not the crystal survives to each temperature, and leave out anharmonicity and thermal expansion.", "An instability between the calculated wavevectors could be missed, as could a weak one to a uniform strain.", "The Debye temperature is that of a Debye spectrum with the same mean frequency, and can lie far from the usual one, which rests on the sound waves.", "The dispersion's lines are in the reciprocal axes of the conventional cell, and run from Γ up to the wave that doubles the primitive cell. A point with * is interpolated, which is least sure for the lowest branches, and can make a real mode imaginary. At ζ = 0 the longitudinal modes have their shift for that direction. On a superlattice under 10 Å across, a low mode with * can be off by half or more, as one was in our test of HfVGe.", "Wavevectors q are in the reciprocal axes of the conventional cell.", "The values leave out spin–orbit coupling."], "structure": {"cell": {"a": 13.067, "b": 3.856, "c": 11.702, "beta": 118.43}, "sites": [["Y", "4i", 0.1204, 0, 0.4419], ["Y", "4i", 0.1285, 0, 0.9009], ["Y", "4i", 0.3431, 0, 0.793], ["Sb", "4i", 0.3813, 0, 0.3189], ["O", "4i", 0.0629, 0, 0.1924], ["O", "4i", 0.3108, 0, 0.5913], ["O", "4i", 0.3363, 0, 0.9851]], "relaxed_in": "r²SCAN", "starting_structure": "a guess, made by putting other elements into another crystal's structure, and relaxing or resizing it with learned potentials"}, "values": {"has_imaginary_modes": false, "highest_frequency_cm-1": 592, "optical_frequencies_at_gamma_cm-1": [65, 76, 96, 98, 101, 106, 111, 114, 116, 117, 132, 138, 142, 146, 151, 153, 164, 170, 198, 206, 225, 254, 282, 296, 338, 359, 374, 379, 389, 393, 399, 413, 414, 416, 469, 475, 485, 528, 540], "highest_longitudinal_frequency_at_gamma_cm-1": 590, "frequencies_at_zone_boundary_cm-1": {"q = (0, 0, 1/2)": [40, 44, 46, 51, 79, 84, 88, 102, 103, 107, 121, 122, 129, 132, 135, 137, 146, 154, 163, 168, 185, 204, 206, 224, 264, 289, 290, 338, 361, 374, 376, 389, 395, 410, 414, 416, 469, 472, 475, 526, 531, 550], "q = (1, 0, 0)": [60, 67, 70, 78, 82, 88, 90, 98, 105, 106, 107, 122, 129, 132, 140, 140, 148, 149, 158, 165, 170, 178, 201, 240, 256, 267, 307, 353, 362, 377, 383, 385, 400, 400, 413, 427, 450, 458, 469, 510, 549, 573], "q = (1, 0, 1/2)": [65, 71, 74, 74, 83, 85, 95, 102, 106, 107, 111, 118, 123, 125, 126, 148, 153, 154, 155, 157, 168, 178, 222, 227, 254, 272, 310, 350, 363, 377, 383, 389, 396, 401, 414, 415, 447, 469, 477, 503, 550, 592], "q = (1/2, 1/2, 0)": [74, 76, 85, 94, 103, 103, 106, 107, 116, 117, 133, 135, 140, 148, 157, 157, 162, 172, 192, 222, 224, 227, 250, 255, 258, 260, 266, 282, 355, 358, 381, 382, 390, 398, 407, 408, 462, 480, 486, 492, 536, 544], "q = (1/2, 1/2, 1/2)": [74, 79, 82, 96, 102, 104, 108, 114, 115, 117, 129, 133, 145, 149, 153, 158, 164, 176, 194, 215, 216, 232, 245, 254, 256, 264, 267, 282, 355, 357, 379, 382, 397, 398, 403, 410, 465, 478, 487, 490, 534, 547]}, "dispersion_cm-1": {"(ζ, 0, 0)": {"ζ = 0": [0, 0, 0, 65, 76, 96, 98, 101, 106, 111, 114, 116, 126, 132, 138, 142, 146, 153, 156, 168, 171, 206, 207, 225, 262, 296, 308, 338, 359, 374, 379, 389, 393, 407, 413, 414, 461, 469, 485, 499, 540, 582], "ζ = 1/2*": [39, 43, 69, 69, 73, 91, 95, 97, 103, 111, 114, 123, 124, 127, 129, 149, 150, 152, 155, 155, 185, 190, 209, 226, 259, 280, 306, 346, 361, 376, 381, 387, 397, 402, 414, 419, 463, 467, 469, 503, 543, 579], "ζ = 1": [60, 67, 70, 78, 82, 88, 90, 98, 105, 106, 107, 122, 129, 132, 140, 140, 148, 149, 158, 165, 170, 178, 201, 240, 256, 267, 307, 353, 362, 377, 383, 385, 400, 400, 413, 427, 450, 458, 469, 510, 549, 573]}, "(0, ζ, 0)": {"ζ = 0": [0, 0, 0, 65, 76, 97, 98, 101, 111, 114, 116, 117, 131, 132, 138, 142, 146, 151, 153, 164, 171, 198, 206, 225, 254, 282, 296, 338, 374, 375, 389, 393, 399, 413, 414, 417, 469, 472, 475, 485, 528, 540], "ζ = 1/2*": [72, 79, 79, 98, 99, 106, 108, 110, 113, 116, 127, 134, 145, 149, 156, 157, 167, 169, 191, 223, 223, 237, 239, 248, 259, 263, 267, 281, 355, 356, 380, 383, 386, 403, 404, 412, 469, 475, 485, 491, 540, 540], "ζ = 1": [60, 67, 70, 78, 82, 88, 90, 98, 105, 106, 107, 122, 129, 132, 140, 140, 148, 149, 158, 165, 170, 178, 201, 240, 256, 267, 307, 353, 362, 377, 383, 385, 400, 400, 413, 427, 450, 458, 469, 510, 549, 573]}, "(0, 0, ζ)": {"ζ = 0": [0, 0, 0, 65, 76, 96, 100, 101, 106, 111, 114, 117, 132, 133, 138, 142, 146, 153, 162, 171, 174, 206, 215, 225, 255, 288, 296, 338, 359, 374, 379, 389, 393, 413, 414, 415, 468, 469, 485, 511, 540, 548], "ζ = 1/4*": [23, 24, 41, 63, 66, 91, 99, 102, 105, 111, 116, 122, 127, 135, 136, 139, 146, 154, 161, 169, 180, 205, 210, 224, 260, 288, 294, 338, 360, 375, 377, 389, 394, 411, 414, 416, 469, 469, 480, 517, 537, 549], "ζ = 1/2": [40, 44, 46, 51, 79, 84, 88, 102, 103, 107, 121, 122, 129, 132, 135, 137, 146, 154, 163, 168, 185, 204, 206, 224, 264, 289, 290, 338, 361, 374, 376, 389, 395, 410, 414, 416, 469, 472, 475, 526, 531, 550]}}, "density_of_states": {"bin_width_cm-1": 40, "percent_of_modes": [0, 7, 17, 16, 9, 7, 7, 3, 2, 11, 7, 5, 5, 4, 0]}, "mean_frequency_cm-1": 250, "mean_frequency_by_element_cm-1": {"Y": 168, "Sb": 108, "O": 380}, "debye_temperature_of_the_mean_frequency_K": 481, "widest_gap_cm-1": 0, "zero_point_energy_meV_per_atom": 46.6, "vibrational_free_energy_meV_per_atom": {"50 K": 46, "100 K": 44, "200 K": 29, "298 K": 6, "600 K": -106, "1000 K": -312}, "vibrational_entropy_J_per_K_mol_atoms": {"50 K": 2.4, "100 K": 8.2, "200 K": 18.8, "298 K": 26.9, "600 K": 43.0, "1000 K": 55.4}, "isochoric_heat_capacity_J_per_K_mol_atoms": {"50 K": 5.3, "100 K": 11.7, "200 K": 18.7, "298 K": 21.5, "600 K": 24.0, "1000 K": 24.6}, "isochoric_specific_heat_at_298_K_J_per_g_K": 0.345, "mean_on_site_force_constant_N_per_m": {"Y": 181, "Sb": 93, "O": 149}, "rms_displacement_along_one_axis_at_298_K_Å": {"Y": 0.077, "Sb": 0.083, "O": 0.088}, "rms_displacement_along_one_axis_at_0_K_Å": {"Y": 0.038, "Sb": 0.037, "O": 0.058}, "rms_displacement_by_axis_at_298_K_Å": {"Y": {"a": 0.077, "b": 0.071, "c": 0.084}, "Sb": {"a": 0.081, "b": 0.081, "c": 0.084}, "O": {"a": 0.086, "b": 0.078, "c": 0.101}}}, "ground_state": {"method": "r²SCAN", "program": "dft", "energy_above_hull_meV_per_atom": 39, "magnetic_order": "none"}, "notes_on_the_results": {"notes": ["The zone's boundary is listed only where a wave doubles the cell. The softest mode there has 51% of its kinetic energy on Y and 41% on Sb, and moves the atoms mostly along b.", "The spectrum has no gap wider than 6 cm⁻¹.", "The remaining notes are on the crystal's structure and ground state.", "At its size, the gap in r²SCAN is typically 20 to 40% too narrow, by our tests, and can be under half the real one."]}, "run_times": {"this_property": ["r²SCAN single point, 118 runs: from 15 s (14 atoms, 216 k-points) to 64 s (28 atoms, 108 k-points) on 16 vCPUs (AMD EPYC), summing to 73 min.", "r²SCAN DFPT permittivity and Born charges with their ground state (14 atoms, 108 k-points, 432-point k-mesh for the density and further k-points of its own for the field's response): 2.8 min on 16 vCPUs (AMD EPYC).", "phonopy, phonon spectrum and thermal properties from given force constants (14 atoms): 5 s on 4 vCPUs (AMD EPYC).", "phonopy, phonon density of states from given force constants (14 atoms): 3 s on 4 vCPUs (AMD EPYC).", "phonopy, phonon dispersion from given force constants (14 atoms): 1 s on 4 vCPUs (AMD EPYC).", "Together these used 20 vCPU-hours."]}}